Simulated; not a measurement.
{"formula": "Ga2AsSe4", "space_group": "P4/nnc", "property": "orbital make-up of the electronic states", "method": {"name": "r²SCAN+rVV10, with Löwdin's projections of the states", "program": "our DFT code", "known_error": "In our tests on 61 crystals, our DFT code and VASP agreed within 0.05 eV on a centre and 1 point on a share nine times in ten, but another choice of orbitals often changes a share by 10 to 60% of itself, and typically moves a centre by 0.1 eV, or by 0.3 for an early metal's d and 0.7 for a metal's p."}, "notes": ["Our DFT code projects the states on free atoms' orbitals, made orthogonal by Löwdin's method, and our own script averages over energy, so counts and shares are approximate.", "A shell's centre is the mean energy of the middle 80% of its filled states, over all its element's atoms, and its marks are the means around their 10% and 90% points. Its count includes its share of the bonds, so a formally empty shell has one too.", "Energies are from the valence-band top, and states are counted down to −17 eV. A shell may have gaps between its marks, so its centre is a mean and needn't be a level. Weight in a distant band can pull a mark far out, and the centre too.", "The shares of the highest filled and the lowest empty state are means over any states that are degenerate with them. Those within 0.3 eV can differ, since a flatter band nearby can outweigh that state.", "The rest of the states lies in shells that aren't named, such as most elements' outer s, or in no orbital, as between the atoms.", "These states are calculated without spin–orbit coupling, which would split Se 4p.", "The remaining notes are on the crystal's structure and ground state.", "The gap in r²SCAN+rVV10 is typically 20 to 30% too narrow, by our tests."], "structure": {"origin_choice": 2, "cell": {"a": 7.45, "c": 12.554}, "sites": [["Ga", "4c", 0.25, 0.75, 0.75], ["Ga", "4d", 0.25, 0.75, 0], ["As", "4e", 0.25, 0.25, 0.1425], ["Se", "16k", 0.0743, 0.5757, 0.6264]], "relaxed_in": "r²SCAN+rVV10", "starting_structure": "a guess, made by putting other elements into another crystal's structure, and relaxing or resizing it with learned potentials"}, "values": {"filled_shells": {"Ga 4s": {"electrons_per_atom": 1.0, "centre_eV": -7.05, "lower_mark_eV": -13.8, "upper_mark_eV": -3.8}, "Ga 4p": {"electrons_per_atom": 1.7, "centre_eV": null, "lower_mark_eV": null, "upper_mark_eV": -1.7}, "As 4s": {"electrons_per_atom": 1.9, "centre_eV": -9.89, "lower_mark_eV": -13.4, "upper_mark_eV": -2.5}, "As 4p": {"electrons_per_atom": 2.8, "centre_eV": -3.38, "lower_mark_eV": null, "upper_mark_eV": -1.4}, "Se 4p": {"electrons_per_atom": 4.4, "centre_eV": -2.57, "lower_mark_eV": -5.7, "upper_mark_eV": -0.7}}, "shares_within_0.3_eV_of_the_valence_band_top_percent": {"Se 4p": 77, "As 4s": 9, "As 4p": 9, "Ga 4p": 2, "the rest": 2}, "shares_within_0.3_eV_of_the_conduction_band_bottom_percent": {"As 4p": 48, "Se 4p": 22, "Ga 4s": 10, "Ga 4p": 9, "As 4s": 1, "the rest": 9}, "shares_of_the_highest_filled_state_percent": {"Se 4p": 91, "As 4s": 5, "Ga 4p": 1, "As 4p": 1, "the rest": 2}, "shares_of_the_lowest_empty_state_percent": {"As 4p": 37, "Se 4p": 28, "Ga 4p": 13, "Ga 4s": 9, "the rest": 13}}, "ground_state": {"method": "r²SCAN+rVV10", "program": "our DFT code", "energy_above_hull_meV_per_atom": 43, "magnetic_order": "none"}, "notes_on_the_results": {"notes": ["Part of Ga 4p lies far down, among the s bands, which pull its lower mark down to −13.4 eV, and can pull its centre too, which comes out at −6.05 eV, so neither is given as a value.", "Part of As 4p lies far down, among the s bands, which pull its lower mark down to −8.4 eV, so that isn't given as a value."]}, "run_times": {"this_property": ["Our DFT code, r²SCAN+rVV10 single point with density of states (28 atoms, 48 k-points, 320-point k-mesh for the density of states): 90 s on 16 vCPUs (Intel Xeon)."]}}